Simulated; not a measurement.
{"property": "binding of a point defect to a dislocation", "host": "Cu", "host_structure": "fcc", "dislocation": "1/2⟨110⟩ edge dislocation", "burgers_vector": "1/2⟨110⟩, 2.52 Å long", "line": "⟨112⟩", "glide_plane": "{111}", "defect": "Re in place of Cu", "series": ["Substitutes for Cu, and its vacancy, at the 1/2⟨110⟩ edge dislocation in Cu, by defect", "Re in place of Cu at the dislocations of Cu, by dislocation", "Substitutional Re at the 1/2⟨110⟩ edge dislocation in fcc elements, by host"], "definition": "The defect's energy in the perfect crystal less that at its best place found at the core, each over the same cell without it, so that a positive value means attraction. The defect is defined by the atoms added and removed, and may take any shape.", "cell": "A periodic cell of 744 atoms, 8.7 Å long along the line, has two straight dislocations of opposite sign. Each lies 22 Å from the nearest other, and the cell was strained to cancel its mean normal stresses across the line, which leaves shear stresses of up to 0.7 GPa. Like dislocations repeat every 39 Å on a glide plane, which makes a split or spread core narrower than a lone one. One dislocation takes the defect.", "method": "Plane-wave PAW DFT in our DFT code, at 0 K, with no vibrations or spin–orbit coupling. Every run has a cutoff of 330 eV (the middle of its fade, and below the program's default for many elements), with our DFT code's larger frozen core for Cu, and Gaussian smearing of 0.25 eV. PBEsol relaxed the structures, at its own lattice. The values in r²SCAN and RPBE are single points on those, scaled to each one's own volume. Each supercell's energy follows our DFT code's search for lower electronic states, magnetic ones included. The reference is a perfect supercell of 288 atoms with the same length along the line. Forces are under 0.02 eV/Å, with the atoms over 10 Å across the line from the defect held, on a 1×1×2 k-mesh that is shifted by a quarter step. Half-shifted meshes of 2×2×7 and 3×3×7 in the two cells, run from the same moments with no new search, change PBEsol's binding by -0.10 eV, which is added to each method's value. They also decide between places within 0.08 eV.", "search": "At the core the learned potential PET-MAD made 47 relaxations, from unlike sites and from random leaps. DFT relaxed 5 structures: the lowest of those and some sites picked for their strain or bonding. The perfect crystal was searched likewise, with 1 in DFT.", "known_errors": "This kind of calculation narrowly missed its check against measurements. r²SCAN gave 9 of 13 bindings within a factor of 1.5 (median error 18%), while H in Al, N in Fe, O in Ta and Ag in Al were 36 to 70% too weak. Differences between like cases had 13 of 16 signs right, but a median error of 53%, where 50% was allowed. That covers only the hosts Al, Fe, Ni, Cu, Ag, Ta and W. In a test with embedded-atom potentials, this cell bound a vacancy 16% more strongly in Al and 26% more strongly in Cu than a cell over twice as wide. In 5 DFT repeats, a line at least half as long again changed the binding by 0.015 eV (3%) on average. In 11 random cases, a search twice as wide and from another seed changed none by over 0.03 eV (3%). On nine bindings in Al, Cu, Mo and W, eight of them in smaller cells, r²SCAN in VASP differed by 0.012 eV (2%) on average, and by at most 0.035 eV (9%). On 27 in Al, Nb and Ta it differed by 0.029 eV (4%) on average, and most for Fe, whose moments differed too: by 0.12 eV (14%) in Ta, and by 0.23 eV in Nb, where our DFT code found no binding. In 58 tests of r²SCAN, PBEsol and RPBE on small cells, these settings gave forces within 0.5% of those at 600 eV with the default cores.", "binding_energy_eV": {"PBEsol": 0.11, "r²SCAN": 0.11, "RPBE": 0.02}, "agreement": "At least one is within 0.03 eV of zero, so the sign is unsure. They span 0.09 eV, or 112% of their mean size.", "by_place": {"about": "PBEsol's binding at each unlike place that it relaxed, on the relaxations' mesh, plus the finer meshes' change of the best place's binding. So the other rows can be 0.1 eV off.", "columns": ["x from the core's middle (Å)", "y", "the clean site's volume (% over the crystal's)", "nearest atoms", "binding (eV)"], "rows": [[-4.0, 3.3, 3.7, "12 Cu at 2.52–2.66 Å", 0.11], [4.1, 1.3, 5.9, "13 Cu at 2.49–2.91 Å", 0.08], [15.9, -0.4, 0.0, "12 Cu at 2.54–2.56 Å", -0.01, "between the dislocations"], [-4.8, -2.9, -2.6, "12 Cu at 2.49–2.57 Å", -0.15], [4.8, -0.8, -2.5, "12 Cu at 2.45–3.02 Å", -0.24]]}, "structures_in_PBEsol": {"about": "Of the main states. Atoms are given in Å from the guest, with z along the line, and at the core y normal to {111}. The crystal's nearest neighbours are 2.52 Å apart. A Löwdin charge depends on its basis, and suits only a comparison of the two places.", "clean_core": {"atoms_unlike_the_crystal's_by_common_neighbour_analysis_in_4.36_ang_of_line": {"bcc": 2, "hcp": 10, "other": 8}}, "at_the_core": {"ang_from_the_core's_middle": 5.2, "side": "away from the extra half-plane (stretched)", "clean_site's_Voronoi_volume_percent_over_the_crystal's": 3.7, "nearest_atoms": "12 Cu at 2.52–2.66 Å", "ang_off_its_site": 0.01, "host_atoms_that_moved_over_0.3_bonds": 0, "Lowdin_charge_e": -0.58, "moment_added_to_the_cell_muB": 0.0, "atoms": ["Re 0.00 0.00 0.00", "Cu 1.35 -2.05 -0.57", "Cu -1.29 2.09 0.64", "Cu 1.38 2.04 0.65", "Cu -1.43 -2.01 -0.66", "Cu -1.34 0.04 2.19", "Cu 0.05 2.05 -1.55", "Cu 1.35 -0.01 -2.19", "Cu -0.03 -2.03 1.58", "Cu -1.34 0.03 -2.21", "Cu 1.34 -0.01 2.22", "Cu -2.65 0.09 -0.03", "Cu 2.66 -0.01 0.03", "Cu -0.03 -2.01 -2.77", "Cu 0.04 2.04 2.82", "Cu -2.75 -1.94 1.50", "Cu -2.59 2.12 -1.56", "Cu 2.69 2.01 -1.54", "Cu 2.68 -2.02 1.64"]}, "in_the_perfect_crystal": {"nearest_atoms": "12 Cu at 2.55 Å", "ang_off_its_site": 0.0, "host_atoms_that_moved_over_0.3_bonds": 0, "Lowdin_charge_e": -0.59, "moment_added_to_the_cell_muB": 0.0, "atoms": ["Re 0.00 0.00 0.00", "Cu -1.27 0.00 2.21", "Cu 1.27 0.00 -2.21", "Cu 0.00 -2.08 1.47", "Cu 0.00 2.08 -1.47", "Cu 1.28 -2.08 -0.73", "Cu 1.28 0.00 2.21", "Cu -1.28 2.08 0.73", "Cu -1.28 0.00 -2.21", "Cu 2.55 0.00 0.00", "Cu -2.55 0.00 0.00", "Cu 1.28 2.08 0.73", "Cu -1.28 -2.08 -0.73", "Cu 0.00 2.07 2.91", "Cu 0.00 -2.06 -2.91", "Cu -2.52 -2.06 1.46", "Cu 2.52 2.06 -1.46", "Cu 2.53 -2.06 1.46", "Cu -2.53 2.06 -1.46"]}}, "run_times": ["PBEsol relaxation of the host alone in the dipole's cell, with a search for lower electronic states, in our DFT code (744 atoms): 177 s on one H200.", "a search of a defect's sites and shapes, with the learned potential PET-MAD, 2 runs (288 to 744 atoms): 94 to 307 s each on 16 vCPUs (AMD EPYC).", "PBEsol relaxation of the defect in the dipole's cell, with a search for lower electronic states, in our DFT code, 5 runs (744 atoms): 189 to 199 s each on one H200.", "PBEsol single point of the host alone in the dipole's cell, on a finer mesh, in our DFT code (744 atoms): 81 s on one H200.", "PBEsol single point of the defect in the dipole's cell, on a finer mesh, in our DFT code (744 atoms): 129 s on one H100.", "PBEsol single point of the defect in the dipole's cell, on a finer mesh, in our DFT code (744 atoms): 102 s on one H200.", "r²SCAN single point of the defect in the dipole's cell, with a search for lower electronic states, in our DFT code (744 atoms): 326 s on one H200.", "r²SCAN single point of the host alone in the dipole's cell, with a search for lower electronic states, in our DFT code (744 atoms): 252 s on one H200.", "RPBE single point of the defect in the dipole's cell, with a search for lower electronic states, in our DFT code (744 atoms): 205 s on one H200.", "RPBE single point of the host alone in the dipole's cell, with a search for lower electronic states, in our DFT code (744 atoms): 149 s on one H200.", "PBEsol relaxation of the host alone in the perfect supercell, with a search for lower electronic states, in our DFT code (288 atoms): 675 s on 16 vCPUs (AMD EPYC).", "PBEsol relaxation of the defect in the perfect supercell, with a search for lower electronic states, in our DFT code (288 atoms): 953 s on 16 vCPUs (AMD EPYC).", "PBEsol single point of the host alone in the perfect supercell, on a finer mesh, in our DFT code (288 atoms): 26 s on one H200.", "PBEsol single point of the defect in the perfect supercell, on a finer mesh, in our DFT code (288 atoms): 32 s on one H100.", "r²SCAN single point of the defect in the perfect supercell, with a search for lower electronic states, in our DFT code (288 atoms): 1,628 s on 16 vCPUs (AMD EPYC).", "r²SCAN single point of the host alone in the perfect supercell, with a search for lower electronic states, in our DFT code (288 atoms): 1,146 s on 16 vCPUs (AMD EPYC).", "RPBE single point of the defect in the perfect supercell, with a search for lower electronic states, in our DFT code (288 atoms): 1,433 s on 16 vCPUs (AMD EPYC).", "RPBE single point of the host alone in the perfect supercell, with a search for lower electronic states, in our DFT code (288 atoms): 707 s on 16 vCPUs (AMD EPYC)."]}